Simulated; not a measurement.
{"series": "Wet etching by H₂O₂ with HF, as an oxidant, with 3 further water molecules: Si–H, with OH or SiH₃ on the centre", "what_changes": "the number of SiH₃ groups on the centre", "about": "These values are gathered from the members' own records, and the series may have further members that aren't given here. A pair of members is compared in the methods that have both. The methods disagree on it if two put it in opposite orders, each by more than any stated margin, and it's otherwise too close to tell if one is within that margin. Signs are counted likewise. A percentage is null where the mean size is within the margin. Agreement between methods doesn't show that they're right.", "quantities": [{"quantity": "the free-energy barrier at 25 °C, in kJ/mol, as the largest rise from the separate reactants, their complex or an intermediate", "methods_and_checks": ["Each cluster is a free molecule, whose name gives the bond that breaks after a dash, or as atoms 1 and 2 of its SMILES, and one step's rate isn't a film's etch rate. The functionals' values are def2-TZVPD single points by PySCF 2.15.1, in SMD water unless another continuum is named, on B3LYP-D4's structures, which a learned potential proposed, and with B3LYP-D4's vibrations. Any CCSD(T) is Psi4 1.11's DLPNO, with MP2's correction to the basis limit and ωB97M-V's solvation. The separate reactants are the cluster alone, and the etchant with its waters, each at 1 mol/L but for water, which is pure. Every method's barrier is along the path whose top is the lowest found by ωB97M-V, though it may start from a minimum beside that path, and every method's highest free energy is on that same path, which needn't be the lowest by the other methods. These calculations missed their check against measurements. ωB97M-V's barriers are 13 kJ/mol (17%) off on average for molecules in water, and order 49 of 53 clearly different pairs rightly, but its differences are about as far off as the measured ones are large. Against films' etch rates it's 27 kJ/mol (30%) off for Si, Ge and their compounds, and 44 (54%) too low for metals' oxides. It orders only 24 of 35 clear pairs of films rightly, and wrongly makes nitride faster than silica in dilute HF, and Ge slower than Si in H₂O₂.", "In our oxidations by peroxides, ωB97M-V is on average 14 kJ/mol (about 12% of the barrier) above CCSD(T) at 100 highest saddles whose O–O is over 1.7 Å, by up to 49, but on average level with it at 292 shorter ones. So a barrier with a long O–O is probably too high, and its choice between two mechanisms with unlike O–O lengths is unreliable.", "The products' complex is the lowest oxidised form that was found, which may lie further steps beyond the last saddle.", "The etchant's parts start together, and the cost of bringing them together from a dilute bath is left out."], "members": [{"member": "Si(OH)₃–H", "note": "Oxidation in several steps. Its zero leaves out the coming together of HF and H₂O₂ from a dilute bath, whose free energy is +10 kJ/mol by ωB97M-V at 1 mol/L, from three waters round each. Its record lists a doubt.", "ωB97M-V": 119.6, "PBE0-D3(BJ)": 96.2, "r²SCAN-D4": 63.6, "LC-ωPBE-D3(BJ)": 133.8, "CCSD(T)": 117.6, "ωB97M-V in C-PCM": 118.8}, {"member": "Si(SiH₃)(OH)₂–H", "note": "Oxidation in several steps. Its zero leaves out the coming together of HF and H₂O₂ from a dilute bath, whose free energy is +10 kJ/mol by ωB97M-V at 1 mol/L, from three waters round each.", "ωB97M-V": 115.6, "PBE0-D3(BJ)": 88.1, "r²SCAN-D4": 51.8, "LC-ωPBE-D3(BJ)": 131.5, "CCSD(T)": 109.2, "ωB97M-V in C-PCM": 112.7}, {"member": "Si(SiH₃)₂(OH)–H", "note": "Oxidation in several steps. Its zero leaves out the coming together of HF and H₂O₂ from a dilute bath, whose free energy is +10 kJ/mol by ωB97M-V at 1 mol/L, from three waters round each.", "ωB97M-V": 115.3, "PBE0-D3(BJ)": 92.3, "r²SCAN-D4": 63.4, "LC-ωPBE-D3(BJ)": 127.0, "CCSD(T)": 113.2, "ωB97M-V in C-PCM": 121.1}, {"member": "Si(SiH₃)₃–H", "note": "Oxidation in one step. Its zero leaves out the coming together of HF and H₂O₂ from a dilute bath, whose free energy is +10 kJ/mol by ωB97M-V at 1 mol/L, from three waters round each. Its record lists a doubt.", "ωB97M-V": 146.0, "PBE0-D3(BJ)": 131.3, "LC-ωPBE-D3(BJ)": 164.2, "ωB97M-V in C-PCM": 152.8}]}, {"quantity": "the path's highest free energy above the separate reactants at 25 °C, in kJ/mol", "methods_and_checks": ["Each cluster is a free molecule, whose name gives the bond that breaks after a dash, or as atoms 1 and 2 of its SMILES, and one step's rate isn't a film's etch rate. The functionals' values are def2-TZVPD single points by PySCF 2.15.1, in SMD water unless another continuum is named, on B3LYP-D4's structures, which a learned potential proposed, and with B3LYP-D4's vibrations. Any CCSD(T) is Psi4 1.11's DLPNO, with MP2's correction to the basis limit and ωB97M-V's solvation. The separate reactants are the cluster alone, and the etchant with its waters, each at 1 mol/L but for water, which is pure. Every method's barrier is along the path whose top is the lowest found by ωB97M-V, though it may start from a minimum beside that path, and every method's highest free energy is on that same path, which needn't be the lowest by the other methods. These calculations missed their check against measurements. ωB97M-V's barriers are 13 kJ/mol (17%) off on average for molecules in water, and order 49 of 53 clearly different pairs rightly, but its differences are about as far off as the measured ones are large. Against films' etch rates it's 27 kJ/mol (30%) off for Si, Ge and their compounds, and 44 (54%) too low for metals' oxides. It orders only 24 of 35 clear pairs of films rightly, and wrongly makes nitride faster than silica in dilute HF, and Ge slower than Si in H₂O₂.", "In our oxidations by peroxides, ωB97M-V is on average 14 kJ/mol (about 12% of the barrier) above CCSD(T) at 100 highest saddles whose O–O is over 1.7 Å, by up to 49, but on average level with it at 292 shorter ones. So a barrier with a long O–O is probably too high, and its choice between two mechanisms with unlike O–O lengths is unreliable.", "The products' complex is the lowest oxidised form that was found, which may lie further steps beyond the last saddle.", "The etchant's parts start together, and the cost of bringing them together from a dilute bath is left out."], "members": [{"member": "Si(OH)₃–H", "ωB97M-V": 119.6, "PBE0-D3(BJ)": 96.2, "r²SCAN-D4": 63.6, "LC-ωPBE-D3(BJ)": 133.8, "CCSD(T)": 117.6, "ωB97M-V in C-PCM": 118.8}, {"member": "Si(SiH₃)(OH)₂–H", "ωB97M-V": 115.6, "PBE0-D3(BJ)": 88.1, "r²SCAN-D4": 51.8, "LC-ωPBE-D3(BJ)": 131.5, "CCSD(T)": 109.2, "ωB97M-V in C-PCM": 112.7}, {"member": "Si(SiH₃)₂(OH)–H", "ωB97M-V": 115.3, "PBE0-D3(BJ)": 92.3, "r²SCAN-D4": 63.4, "LC-ωPBE-D3(BJ)": 127.0, "CCSD(T)": 113.2, "ωB97M-V in C-PCM": 121.1}, {"member": "Si(SiH₃)₃–H", "ωB97M-V": 146.0, "PBE0-D3(BJ)": 131.3, "LC-ωPBE-D3(BJ)": 164.2, "ωB97M-V in C-PCM": 152.8}]}]}